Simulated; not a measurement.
{"formula": "CaNiGe3", "space_group": "Cmmm", "property": "plasma frequency and Fermi velocity", "method": {"name": "r²SCAN", "program": "The DFT code and BoltzTraP2 26.3.1", "known_error": "In our tests on 28 metals, its plasma frequencies missed the measured ones by 13% in the median and were mostly too high, most of all in the magnets Fe and FeSn, at 1.7 and 2.6 times the measured."}, "notes": ["BoltzTraP2 interpolated the bands from 546 irreducible k-points. The sums over the Fermi surface are at 300 K, without spin–orbit coupling. The plasma frequency is Drude's, unscreened. All electrons are taken to have one mean free path λ, which isn't calculated. Correlations that make electrons heavier are left out."], "values": {"plasma_frequency_eV": 4.21, "rms_fermi_velocity_1e5_m_per_s": 6.16, "resistivity_times_mean_free_path_1e-16_ohm_m2": 18.6, "lowest_plasma_frequency_eV": 2.29, "highest_plasma_frequency_eV": 5.05, "resistivity_times_mean_free_path_along_best_axis_1e-16_ohm_m2": 14.1, "resistivity_times_mean_free_path_along_worst_axis_1e-16_ohm_m2": 45.1}, "structure": {"cell": {"a": 4.066, "b": 21.786, "c": 4.156}, "sites": [["Ca", "4i", 0, 0.168, 0], ["Ni", "4j", 0, 0.3911, 0.5], ["Ge", "4i", 0, 0.4434, 0], ["Ge", "4j", 0, 0.0566, 0.5], ["Ge", "4j", 0, 0.2841, 0.5]], "relaxed_in": "r²SCAN", "starting_structure": "a guess, made by putting other elements into a structure that a learned potential had relaxed, and scaling its cell"}, "ground_state": {"method": "r²SCAN", "program": "dft", "energy_above_hull_meV_per_atom": 0, "magnetic_order": "none"}, "notes_on_the_results": {"notes": ["The plasma frequency is 5.05 eV along c, 4.74 along a and 2.29 along b, with a root mean square of 4.21. On their own k-mesh, these sums have 0.33 states per eV and atom at the Fermi level.", "The resistivity times λ is 14.1 × 10⁻¹⁶ Ω m² along c, 14.6 along a and 45.1 along b, with a harmonic mean of 18.6."]}, "run_times": {"this_property": ["r²SCAN single point with band energies, 5 runs (10 atoms, 240 k-points): from 9 s (bands at 96 k-points) to 37 s (bands at 238 k-points) on 16 vCPUs, summing to 99 s.", "BoltzTraP2, band interpolation and Boltzmann transport, 3 runs (10 atoms, 6 bands): from 6 s (96 irreducible k-points) to 9 s (546 irreducible k-points) on 4 vCPUs (AMD EPYC), summing to 21 s.", "Together these used 28 vCPU-minutes."]}}